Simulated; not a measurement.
{"material": "P4/mmm TiAl(101) on P2₁/c La₂Si₂O₇(100)", "family": "metals on semiconductors and insulators", "design": {"substrate": "La2Si2O7", "film": "TiAl", "fit": 1}, "method": "One abrupt interface between two stoichiometric slabs in vacuum, at 0 K, with the film strained to the substrate. Indices are on the axes of each space group's standard setting. Each crystal was relaxed beforehand in r²SCAN+rVV10 in VASP. The learned potential PET-MAD ranked its faces and endings, and with D3 chose the arrangement, and but for magnetic metals and some other magnets set the film's thinning and inner displacements and each slab's far face, which DFT holds as they are. r²SCAN+rVV10 in our DFT code (PAW, 480 eV, dipole correction) relaxed up to 6 Å on each side of the interface, and the same atoms of each slab alone, for up to three pairs of endings. The values are those of the pair with the highest work of separation less the cost of its two cuts, which is the potential's less what the bare slabs gain in DFT. Band edges are those of the unstrained bulk crystals in HSE06, plus any spin–orbit shift from r²SCAN in VASP, lined up by the atoms' potentials in each slab's middle, and followed to the interface along any field there.", "check_against_measurements": {"summary": "The barriers were compared with published measurements on 249 pairs, whatever face was measured and with a pair's two barriers related by its measured gap, and were 0.45 eV off for electrons and 0.53 for holes (root mean square), with the largest misses on wide gaps. Their differences between two substrates under one metal beat predicting none, though for electrons only narrowly without the gaps of over 5 eV, but those between two metals on one substrate didn't: they were 0.44 eV off against 0.38, though 70% of those measured at 0.2 eV or more had the right sign. The works were compared with those of 62 pairs, mostly from liquid drops on ceramics or glass and then raised by 28% (the median by which the solid metals' calculated surface energies exceed their liquids' measured surface tensions), and were 0.76 J/m² too high on average, most of all on nitrides, SiC and diamond, and their differences were worse than predicting none (1.04 against 0.54 J/m²). The dipole is unchecked. Where two metals' barriers were calculated to differ by 0.65 eV or more, the measured difference was typically a third of that, so a ranking of metals is the calculation's, and may not hold in real contacts. The 25 electron barriers that were calculated at 0.6 eV or less, with 1.5 eV or more for holes, were 0.5 eV too low on average. About a fifth of the library was added after this comparison: most of its magnets, ordered alloys and semimetals, every crystal of over 24 atoms, and those with Pr, Nd or a noble gas. Eleven electron barriers with those metals, seven of them Cr's, were then 0.77 eV off, or 0.43 without Cr on BN, which was 2.2 eV too low. Three more were stopped unfinished.", "properties": {"electron barrier": {"bar": "missed, with an error in a change of substrate of 0.63 eV, against a bar of 0.40 and 1.31 for predicting no change", "least_change_taken_as_resolved": "0.65 eV"}, "hole barrier": {"bar": "missed, with an error in a change of substrate of 0.80 eV, against a bar of 0.40 and 1.71 for predicting no change", "least_change_taken_as_resolved": "0.8 eV"}}, "failed": {"a barrier's change between two metals on one substrate": "an error of 0.44 eV, against a bar of 0.40 and 0.38 for predicting no change", "work of separation": "an error in a change of 1.04 J/m², against a bar of 0.45 and 0.54 for predicting no change"}}, "known_limit": "Against measurements of liquid metals on crystals with a gap, this method's works of separation did worse than predicting no change. They are those of ideal, clean faces, and can be many times the measured ones, above all on diamond, SiC and nitrides.", "warnings": ["Only those faces of La₂Si₂O₇ that have small cells were tried, so it may have one of lower energy.", "Nothing tests how far the two crystals would react in time, or whether this interface could be grown. Other faces, endings or oxygen contents can give very different values."], "caution": "Some of these results are doubtful; see the notes after them.", "substrate": {"formula": "La2Si2O7", "space_group": "P2_1/c", "lattice_lengths_A": [5.424, 8.746, 14.177], "face": "(100)", "cells_in_the_ending": 1, "outer_planes_before_relaxing": "La₂, O₂ at 0.5 Å, O₆ at 1.4 Å, La₂Si₂O₄ at 1.7 Å (the cut goes through a plane of La₄O₂, and leaves it partly filled, with La₂)", "on_the_relaxed_bare_face": "each element's outermost atom lies at a depth of 0.0 Å for La, 0.0 Å for O and 1.0 Å for Si", "hse06_gap_eV": 6.95, "r2scan_rvv10_gap_without_spin_orbit_coupling_eV": 5.57, "spin_orbit_coupling_included": true, "bare_ionisation_energy_eV": 6.01, "bare_electron_affinity_eV": -0.94}, "film": {"formula": "TiAl", "space_group": "P4/mmm", "lattice_lengths_A": [2.806, 2.806, 4.061], "face": "(101)", "cells_in_the_ending": 1, "outer_planes_before_relaxing": "TiAl, TiAl at 2.3 Å", "on_the_relaxed_bare_face": "each element's outermost atom lies at a depth of 0.0 Å for Al and 0.1 Å for Ti", "note": "The lattice lengths are the unstrained crystal's, and the bare levels the strained film's.", "bare_work_function_eV": 4.51}, "fit": "9 cells of TiAl(101) on 1 of La₂Si₂O₇(100), with [010] along [010], in 124.0 Å² and 266 atoms; the film is strained by +3.9% and −4.3% in the plane and −0.2% along its normal", "values": {"electron_barrier_eV": 2.84, "hole_barrier_eV": 4.1, "work_of_separation_J_per_m2": 0.71, "shortest_distance_across_A": 1.94, "interface_dipole_eV": 2.6}, "standard_errors": {}, "definitions": {"electron_barrier_eV": "The substrate's conduction edge less the Fermi level.", "hole_barrier_eV": "The Fermi level less the substrate's valence edge.", "work_of_separation_J_per_m2": "The energy to part the interface into two relaxed slabs, with the film still strained.", "shortest_distance_across_A": "The shortest distance between an atom of the substrate and one of the film.", "interface_dipole_eV": "How far joining raises the film's levels against the substrate's, from where a common vacuum level puts them."}, "search": ["the learned potential PET-MAD, with D3's dispersion, relaxed 32 placings, and has a work of separation of 0.80 J/m² for this one", "La₂Si₂O₇ ends, before relaxing and in one cell of its face, in La₂, O₂ at 0.5 Å, O₆ at 1.4 Å, La₂Si₂O₄ at 1.7 Å (the cut goes through a plane of La₄O₂, and leaves it partly filled, with La₂)", "TiAl ends, before relaxing and in one cell of its face, in TiAl, TiAl at 2.3 Å", "TiAl's (101) is (111) on the fcc-like axes that are often used for it"], "other_endings": [], "bonding": "shortest distance across 1.94 Å (Ti–O, the film's atom first); contacts within 1.17 times their covalent radii and 0.7 Å of both atoms' shortest: Ti–O 2.4 per nm² at 1.94–2.02 Å, Ti–La 0.8 per nm² at 2.93 Å, Al–La 0.8 per nm² at 2.94 Å", "structure": {"cell_A": [[8.746, 0.0, 0.0], [0.0, 14.177, 0.0], [0.0, 0.0, 44.8]], "symbols": "La La O O O O O O O O Si Si O O O O La La Si Si O O O O Si Si La La O O O O Si Si O O O O O O O O La La La La O O O O O O O O Si Si O O O O La La Si Si O O O O Si Si La La O O O O Si Si O O O O O O O O La La La La O O O O O O O O Si Si O O O O La La Si Si O O O O Si Si La La O O O O Si Si O O O O O O O O La La La La O O O O O O O O Si Si O O O O La La Si Si O O O O Si Si La La O O O O Si Si O O O O O O O O La La Ti Al Ti Al Ti Al Ti Al Ti Al Ti Al Ti Al Ti Al Ti Al Ti Al Ti Al Ti Al Ti Al Ti Al Ti Al Ti Al Ti Al Ti Al Ti Al Ti Al Ti Al Ti Al Ti Al Ti Al Ti Al Ti Al Ti Al Ti Al Ti Al Ti Al Ti Al Ti Al Ti Al Ti Al Ti Al Ti Al Ti Al Ti Al Ti Al Ti Al Ti Al Ti Al Ti Al Ti Al Ti Al", "substrate_atoms": 176, "positions_from_the_learned_potential_A": [[2.71, 11.39, 6.98], [1.66, 4.3, 6.98], [1.28, 1.95, 7.01], [3.09, 9.03, 7.01], [1.99, 13.52, 7.46], [2.38, 6.43, 7.47], [0.67, 10.99, 7.84], [3.7, 3.9, 7.85], [4.84, 11.22, 7.89], [8.28, 4.13, 7.89], [2.09, 0.88, 7.93], [2.28, 7.96, 7.93], [0.73, 8.37, 8.15], [3.64, 1.28, 8.15], [5.83, 2.57, 8.85], [7.28, 9.66, 8.86], [5.31, 8.76, 8.42], [7.81, 1.67, 8.43], [0.12, 9.76, 8.75], [4.25, 2.67, 8.75], [5.56, 6.38, 8.75], [7.55, 13.46, 8.74], [3.08, 8.04, 9.39], [1.3, 0.95, 9.39], [8.58, 4.5, 9.45], [4.53, 11.59, 9.45], [3.5, 5.58, 9.83], [0.87, 12.67, 9.83], [2.91, 11.6, 9.48], [1.46, 4.51, 9.48], [7.97, 5.91, 9.94], [5.15, 13.0, 9.94], [6.7, 13.42, 10.13], [6.41, 6.33, 10.13], [3.78, 2.99, 10.28], [0.6, 10.09, 10.29], [8.14, 3.24, 10.38], [4.97, 10.33, 10.38], [6.92, 0.71, 10.75], [6.2, 7.8, 10.75], [7.46, 12.36, 11.12], [5.65, 5.27, 11.12], [2.71, 9.42, 11.46], [1.66, 2.33, 11.46], [6.0, 2.75, 11.62], [7.12, 9.83, 11.62], [1.36, 13.9, 11.95], [3.01, 6.81, 11.95], [2.05, 11.42, 12.72], [2.32, 4.33, 12.72], [0.74, 9.04, 12.8], [3.64, 1.95, 12.8], [4.67, 9.16, 12.94], [8.45, 2.07, 12.94], [2.15, 12.99, 13.05], [2.23, 5.9, 13.05], [0.69, 6.37, 13.23], [3.69, 13.46, 13.23], [5.87, 0.82, 13.25], [7.25, 7.91, 13.25], [5.32, 6.68, 13.31], [7.8, 13.77, 13.31], [0.06, 7.82, 13.64], [4.31, 0.73, 13.64], [5.65, 4.13, 13.72], [7.47, 11.21, 13.72], [3.1, 6.07, 14.44], [1.28, 13.16, 14.44], [8.68, 2.38, 14.53], [4.43, 9.47, 14.53], [3.43, 3.52, 14.86], [0.94, 10.61, 14.86], [2.87, 9.38, 14.91], [1.5, 2.29, 14.91], [8.06, 3.82, 14.93], [5.06, 10.91, 14.93], [6.6, 11.38, 15.12], [6.52, 4.3, 15.12], [4.08, 1.04, 15.23], [0.29, 8.13, 15.23], [8.01, 1.16, 15.36], [5.11, 8.25, 15.36], [6.69, 12.96, 15.45], [6.43, 5.87, 15.45], [7.39, 10.48, 16.22], [5.73, 3.39, 16.22], [2.7, 7.41, 16.49], [1.67, 0.32, 16.49], [6.04, 0.75, 16.7], [7.08, 7.84, 16.7], [1.35, 11.86, 16.97], [3.02, 4.77, 16.97], [2.05, 9.38, 17.74], [2.32, 2.29, 17.74], [0.74, 7.0, 17.83], [3.64, 14.09, 17.83], [4.67, 7.12, 17.96], [8.45, 0.03, 17.96], [2.15, 10.95, 18.07], [2.23, 3.86, 18.07], [0.69, 4.33, 18.26], [3.69, 11.42, 18.26], [5.87, 12.96, 18.28], [7.25, 5.87, 18.28], [5.32, 4.64, 18.33], [7.8, 11.73, 18.33], [0.06, 5.78, 18.66], [4.31, 12.87, 18.66], [5.65, 2.09, 18.75], [7.47, 9.17, 18.75], [3.1, 4.03, 19.46], [1.28, 11.12, 19.46], [8.68, 0.34, 19.55], [4.43, 7.43, 19.55], [3.43, 1.48, 19.88], [0.94, 8.57, 19.88], [2.87, 7.34, 19.94], [1.5, 0.25, 19.94], [8.06, 1.79, 19.95], [5.06, 8.87, 19.95], [6.6, 9.34, 20.14], [6.52, 2.26, 20.14], [4.08, 13.18, 20.25], [0.29, 6.09, 20.25], [8.01, 13.3, 20.39], [5.11, 6.21, 20.39], [6.69, 10.92, 20.47], [6.43, 3.83, 20.47], [7.38, 8.43, 21.25], [5.76, 1.31, 21.25], [2.77, 5.46, 21.59], [1.65, 12.53, 21.45], [5.91, 12.92, 21.67], [7.13, 5.8, 21.76], [1.27, 10.05, 22.1], [3.16, 2.9, 22.06], [1.72, 7.51, 22.32], [2.54, 0.36, 22.4], [0.65, 4.99, 22.82], [3.67, 11.96, 22.59], [5.09, 5.13, 22.95], [0.65, 12.91, 23.81], [2.08, 8.91, 23.0], [2.38, 1.84, 23.03], [0.84, 2.3, 23.22], [3.66, 9.27, 23.03], [5.85, 10.74, 23.38], [7.36, 3.68, 23.65], [5.3, 2.57, 23.38], [7.97, 9.6, 23.32], [0.23, 3.72, 23.73], [4.23, 10.72, 23.47], [5.56, 13.86, 23.9], [7.53, 7.39, 24.04], [3.22, 1.7, 24.41], [1.34, 8.87, 24.43], [0.02, 12.54, 25.25], [4.56, 5.45, 24.47], [3.02, 13.49, 24.72], [1.08, 6.52, 24.98], [3.01, 5.71, 24.22], [1.19, 12.94, 26.32], [7.4, 13.34, 25.85], [5.22, 6.8, 25.14], [6.72, 7.28, 25.47], [6.08, 0.06, 25.4], [3.83, 11.12, 24.99], [0.58, 4.07, 25.27], [8.18, 11.04, 25.21], [4.97, 4.17, 25.37], [6.67, 8.7, 26.28], [6.35, 1.62, 25.44], [7.65, 6.23, 26.31], [4.93, 13.55, 26.38], [5.93, 11.03, 25.99], [7.15, 3.75, 26.21], [4.25, 11.63, 37.7], [5.71, 9.29, 37.82], [4.25, 8.51, 35.44], [5.71, 10.87, 35.46], [4.25, 10.1, 33.15], [5.71, 12.46, 33.15], [4.23, 11.72, 30.93], [5.73, 9.31, 30.88], [4.26, 8.55, 28.62], [5.69, 10.96, 28.88], [4.25, 2.18, 37.7], [5.71, 14.01, 37.82], [4.25, 13.23, 35.44], [5.71, 1.42, 35.46], [4.25, 0.65, 33.15], [5.71, 3.01, 33.15], [4.25, 2.26, 30.85], [5.7, 14.05, 30.81], [4.36, 13.35, 28.34], [5.78, 1.52, 28.6], [4.25, 6.91, 37.7], [5.71, 4.56, 37.82], [4.25, 3.78, 35.44], [5.71, 6.15, 35.46], [4.25, 5.38, 33.15], [5.71, 7.74, 33.15], [4.21, 6.99, 30.86], [5.63, 4.62, 30.92], [4.23, 3.83, 28.52], [5.68, 6.12, 28.59], [7.16, 11.63, 37.7], [8.62, 9.29, 37.82], [7.16, 8.51, 35.44], [8.63, 10.87, 35.46], [7.17, 10.1, 33.15], [8.62, 12.46, 33.15], [7.19, 11.73, 30.96], [8.58, 9.33, 30.82], [7.07, 8.61, 28.31], [8.58, 10.89, 28.58], [7.16, 2.18, 37.7], [8.62, 14.01, 37.82], [7.16, 13.23, 35.44], [8.63, 1.42, 35.46], [7.17, 0.65, 33.15], [8.62, 3.01, 33.15], [7.19, 2.23, 30.96], [8.68, 14.05, 30.79], [7.21, 13.26, 28.56], [8.63, 1.49, 28.54], [7.16, 6.91, 37.7], [8.62, 4.56, 37.82], [7.16, 3.78, 35.44], [8.63, 6.15, 35.46], [7.17, 5.38, 33.15], [8.62, 7.74, 33.15], [7.17, 6.94, 30.77], [8.7, 4.63, 30.92], [7.17, 3.79, 28.99], [8.49, 6.17, 28.31], [1.33, 11.63, 37.7], [2.79, 9.29, 37.82], [1.33, 8.51, 35.44], [2.79, 10.87, 35.46], [1.34, 10.1, 33.15], [2.79, 12.46, 33.15], [1.33, 11.7, 30.81], [2.79, 9.35, 30.84], [1.33, 8.56, 28.64], [2.88, 10.91, 28.51], [1.33, 2.18, 37.7], [2.79, 14.01, 37.82], [1.33, 13.23, 35.44], [2.79, 1.42, 35.46], [1.34, 0.65, 33.15], [2.79, 3.01, 33.15], [1.35, 2.28, 30.86], [2.79, 14.06, 30.74], [1.37, 13.25, 28.24], [2.79, 1.47, 28.46], [1.33, 6.91, 37.7], [2.79, 4.56, 37.82], [1.33, 3.78, 35.44], [2.79, 6.15, 35.46], [1.34, 5.38, 33.15], [2.79, 7.74, 33.15], [1.33, 6.99, 30.85], [2.8, 4.62, 30.82], [1.3, 3.86, 28.57], [2.74, 6.21, 28.4]], "relaxed_positions_A": [[2.71, 11.39, 6.98], [1.66, 4.3, 6.98], [1.28, 1.95, 7.01], [3.09, 9.03, 7.01], [1.99, 13.52, 7.46], [2.38, 6.43, 7.47], [0.67, 10.99, 7.84], [3.7, 3.9, 7.85], [4.84, 11.22, 7.89], [8.28, 4.13, 7.89], [2.09, 0.88, 7.93], [2.28, 7.96, 7.93], [0.73, 8.37, 8.15], [3.64, 1.28, 8.15], [5.83, 2.57, 8.85], [7.28, 9.66, 8.86], [5.31, 8.76, 8.42], [7.81, 1.67, 8.43], [0.12, 9.76, 8.75], [4.25, 2.67, 8.75], [5.56, 6.38, 8.75], [7.55, 13.46, 8.74], [3.08, 8.04, 9.39], [1.3, 0.95, 9.39], [8.58, 4.5, 9.45], [4.53, 11.59, 9.45], [3.5, 5.58, 9.83], [0.87, 12.67, 9.83], [2.91, 11.6, 9.48], [1.46, 4.51, 9.48], [7.97, 5.91, 9.94], [5.15, 13.0, 9.94], [6.7, 13.42, 10.13], [6.41, 6.33, 10.13], [3.78, 2.99, 10.28], [0.6, 10.09, 10.29], [8.14, 3.24, 10.38], [4.97, 10.33, 10.38], [6.92, 0.71, 10.75], [6.2, 7.8, 10.75], [7.46, 12.36, 11.12], [5.65, 5.27, 11.12], [2.71, 9.42, 11.46], [1.66, 2.33, 11.46], [6.0, 2.75, 11.62], [7.12, 9.83, 11.62], [1.36, 13.9, 11.95], [3.01, 6.81, 11.95], [2.05, 11.42, 12.72], [2.32, 4.33, 12.72], [0.74, 9.04, 12.8], [3.64, 1.95, 12.8], [4.67, 9.16, 12.94], [8.45, 2.07, 12.94], [2.15, 12.99, 13.05], [2.23, 5.9, 13.05], [0.69, 6.37, 13.23], [3.69, 13.46, 13.23], [5.87, 0.82, 13.25], [7.25, 7.91, 13.25], [5.32, 6.68, 13.31], [7.8, 13.77, 13.31], [0.06, 7.82, 13.64], [4.31, 0.73, 13.64], [5.65, 4.13, 13.72], [7.47, 11.21, 13.72], [3.1, 6.07, 14.44], [1.28, 13.16, 14.44], [8.68, 2.38, 14.53], [4.43, 9.47, 14.53], [3.43, 3.52, 14.86], [0.94, 10.61, 14.86], [2.87, 9.38, 14.91], [1.5, 2.29, 14.91], [8.06, 3.82, 14.93], [5.06, 10.91, 14.93], [6.6, 11.38, 15.12], [6.52, 4.3, 15.12], [4.08, 1.04, 15.23], [0.29, 8.13, 15.23], [8.01, 1.16, 15.36], [5.11, 8.25, 15.36], [6.69, 12.96, 15.45], [6.43, 5.87, 15.45], [7.39, 10.48, 16.22], [5.73, 3.39, 16.22], [2.7, 7.41, 16.49], [1.67, 0.32, 16.49], [6.04, 0.75, 16.7], [7.08, 7.84, 16.7], [1.35, 11.86, 16.97], [3.02, 4.77, 16.97], [2.05, 9.38, 17.74], [2.32, 2.29, 17.74], [0.74, 7.0, 17.83], [3.64, 14.09, 17.83], [4.67, 7.12, 17.96], [8.45, 0.03, 17.96], [2.15, 10.95, 18.07], [2.23, 3.86, 18.07], [0.69, 4.33, 18.26], [3.69, 11.42, 18.26], [5.87, 12.96, 18.28], [7.25, 5.87, 18.28], [5.32, 4.64, 18.33], [7.8, 11.73, 18.33], [0.06, 5.78, 18.66], [4.31, 12.87, 18.66], [5.65, 2.09, 18.75], [7.47, 9.17, 18.75], [3.1, 4.03, 19.46], [1.28, 11.12, 19.46], [8.68, 0.34, 19.55], [4.43, 7.43, 19.55], [3.43, 1.48, 19.88], [0.94, 8.57, 19.88], [2.87, 7.34, 19.94], [1.5, 0.25, 19.94], [8.06, 1.79, 19.95], [5.06, 8.87, 19.95], [6.6, 9.34, 20.14], [6.52, 2.26, 20.14], [4.08, 13.18, 20.25], [0.29, 6.09, 20.25], [8.01, 13.3, 20.39], [5.11, 6.21, 20.39], [6.69, 10.92, 20.47], [6.43, 3.83, 20.47], [7.4, 8.44, 21.24], [5.75, 1.31, 21.24], [2.75, 5.44, 21.59], [1.67, 12.51, 21.45], [5.91, 12.95, 21.69], [7.1, 5.81, 21.76], [1.3, 10.03, 22.08], [3.13, 2.87, 22.05], [1.75, 7.5, 22.32], [2.54, 0.34, 22.4], [0.61, 4.99, 22.79], [3.69, 11.97, 22.63], [5.0, 5.15, 22.91], [0.7, 12.77, 23.76], [2.09, 8.9, 23.01], [2.34, 1.83, 23.02], [0.78, 2.28, 23.17], [3.68, 9.29, 23.08], [5.89, 10.8, 23.41], [7.3, 3.67, 23.56], [5.26, 2.57, 23.41], [7.99, 9.64, 23.33], [0.18, 3.7, 23.68], [4.26, 10.74, 23.52], [5.47, 13.99, 23.88], [7.43, 7.44, 23.91], [3.14, 1.7, 24.43], [1.33, 8.84, 24.43], [0.04, 12.5, 25.21], [4.5, 5.47, 24.44], [3.04, 13.49, 24.7], [0.99, 6.49, 24.95], [2.92, 5.64, 24.24], [1.18, 12.95, 26.3], [7.42, 13.35, 25.6], [5.1, 6.88, 25.03], [6.64, 7.26, 25.34], [6.08, 0.08, 25.37], [3.9, 11.15, 25.05], [0.52, 4.03, 25.23], [8.21, 11.0, 25.28], [4.99, 4.21, 25.32], [6.7, 8.65, 26.23], [6.32, 1.65, 25.49], [7.51, 6.13, 26.07], [4.97, 13.54, 26.39], [5.99, 11.06, 26.09], [7.13, 3.77, 26.23], [4.3, 11.62, 37.92], [5.76, 9.28, 38.04], [4.3, 8.49, 35.66], [5.76, 10.86, 35.68], [4.3, 10.09, 33.37], [5.76, 12.45, 33.37], [4.3, 11.69, 31.11], [5.79, 9.32, 31.08], [4.34, 8.55, 28.85], [5.8, 10.94, 29.02], [4.3, 2.17, 37.92], [5.76, 14.0, 38.04], [4.3, 13.22, 35.66], [5.76, 1.41, 35.68], [4.3, 0.64, 33.37], [5.76, 3.0, 33.37], [4.28, 2.24, 31.05], [5.7, 14.05, 31.01], [4.45, 13.37, 28.34], [5.84, 1.52, 28.81], [4.3, 6.89, 37.92], [5.76, 4.55, 38.04], [4.3, 3.77, 35.66], [5.76, 6.13, 35.68], [4.3, 5.36, 33.37], [5.76, 7.73, 33.37], [4.29, 6.98, 31.1], [5.69, 4.62, 31.14], [4.29, 3.83, 28.79], [5.74, 6.12, 28.78], [7.21, 11.62, 37.92], [8.67, 9.28, 38.04], [7.22, 8.49, 35.66], [8.68, 10.86, 35.68], [7.22, 10.09, 33.37], [8.68, 12.45, 33.37], [7.24, 11.75, 31.2], [8.63, 9.33, 31.01], [7.12, 8.49, 28.19], [8.57, 10.88, 28.78], [7.21, 2.17, 37.92], [8.67, 14.0, 38.04], [7.22, 13.22, 35.66], [8.68, 1.41, 35.68], [7.22, 0.64, 33.37], [8.68, 3.0, 33.37], [7.24, 2.18, 31.15], [8.76, 14.05, 31.01], [7.25, 13.25, 28.9], [8.68, 1.47, 28.75], [7.21, 6.89, 37.92], [8.67, 4.55, 38.04], [7.22, 3.77, 35.66], [8.68, 6.13, 35.68], [7.22, 5.36, 33.37], [8.68, 7.73, 33.37], [7.22, 6.96, 31.0], [8.74, 4.63, 31.14], [7.23, 3.83, 29.16], [8.67, 6.16, 28.72], [1.38, 11.62, 37.92], [2.84, 9.28, 38.04], [1.39, 8.49, 35.66], [2.85, 10.86, 35.68], [1.39, 10.09, 33.37], [2.84, 12.45, 33.37], [1.36, 11.67, 31.01], [2.85, 9.35, 31.05], [1.36, 8.56, 28.83], [2.92, 10.9, 28.73], [1.38, 2.17, 37.92], [2.84, 14.0, 38.04], [1.39, 13.22, 35.66], [2.85, 1.41, 35.68], [1.39, 0.64, 33.37], [2.84, 3.0, 33.37], [1.41, 2.27, 31.08], [2.83, 14.04, 30.91], [1.35, 13.2, 28.23], [2.8, 1.46, 28.68], [1.38, 6.89, 37.92], [2.84, 4.55, 38.04], [1.39, 3.77, 35.66], [2.85, 6.13, 35.68], [1.39, 5.36, 33.37], [2.84, 7.73, 33.37], [1.39, 6.99, 31.1], [2.84, 4.62, 31.05], [1.37, 3.84, 28.8], [2.83, 6.21, 28.68]], "largest_force_eV_per_A": 0.063}, "notes_on_the_results": {"warnings": ["La₂Si₂O₇'s bare levels, and so the dipole, are those of its partly filled plane, and may be far from a real surface's. So may the line-up, where the crystals hardly bond.", "The joined cell has rearranged, moving an atom of O in La₂Si₂O₇ by 1.5 Å, and another search could end elsewhere."]}, "run_times": ["structure search with the learned potential PET-MAD and D3 (266 atoms): 1,345 s on 16 vCPUs (AMD EPYC).", "r²SCAN+rVV10 potentials and edges of a bulk crystal in our DFT code (44 atoms): 11 s on 16 vCPUs (AMD EPYC).", "HSE06 band edges of a bulk crystal in our DFT code (44 atoms): 19 s on 60 vCPUs (AMD EPYC).", "r²SCAN+rVV10 relaxation of a slab in our DFT code, 3 runs (90 to 266 atoms): 97 to 1,474 s each on 16 vCPUs (AMD EPYC, Intel Xeon).", "r²SCAN+rVV10 single point of a slab in our DFT code, 3 runs (90 to 266 atoms): 61 to 695 s each on 16 vCPUs (AMD EPYC, Intel Xeon)."]}